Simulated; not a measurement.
{"material": "Pm-3m YPt₃(111) on Fm-3m SrCl₂(111)", "family": "metals on semiconductors and insulators", "design": {"substrate": "SrCl2", "film": "YPt3", "fit": 1}, "method": "One abrupt interface between two stoichiometric slabs in vacuum, at 0 K, with the film strained to the substrate. Indices are on the axes of each space group's standard setting. Each crystal was relaxed beforehand in r²SCAN+rVV10 in VASP. The learned potential PET-MAD ranked its faces and endings, and with D3 chose the arrangement, and but for magnetic metals and some other magnets set the film's thinning and inner displacements and each slab's far face, which DFT holds as they are. r²SCAN+rVV10 in our DFT code (PAW, 480 eV, dipole correction) relaxed up to 6 Å on each side of the interface, and the same atoms of each slab alone, for up to three pairs of endings. The values are those of the pair with the highest work of separation less the cost of its two cuts, which is the potential's less what the bare slabs gain in DFT. Band edges are those of the unstrained bulk crystals in HSE06, plus any spin–orbit shift from r²SCAN in VASP, lined up by the atoms' potentials in each slab's middle, and followed to the interface along any field there.", "check_against_measurements": {"summary": "The barriers were compared with published measurements on 249 pairs, whatever face was measured and with a pair's two barriers related by its measured gap, and were 0.45 eV off for electrons and 0.53 for holes (root mean square), with the largest misses on wide gaps. Their differences between two substrates under one metal beat predicting none, though for electrons only narrowly without the gaps of over 5 eV, but those between two metals on one substrate didn't: they were 0.44 eV off against 0.38, though 70% of those measured at 0.2 eV or more had the right sign. The works were compared with those of 62 pairs, mostly from liquid drops on ceramics or glass and then raised by 28% (the median by which the solid metals' calculated surface energies exceed their liquids' measured surface tensions), and were 0.76 J/m² too high on average, most of all on nitrides, SiC and diamond, and their differences were worse than predicting none (1.04 against 0.54 J/m²). The dipole is unchecked. Where two metals' barriers were calculated to differ by 0.65 eV or more, the measured difference was typically a third of that, so a ranking of metals is the calculation's, and may not hold in real contacts. The 25 electron barriers that were calculated at 0.6 eV or less, with 1.5 eV or more for holes, were 0.5 eV too low on average. About a fifth of the library was added after this comparison: most of its magnets, ordered alloys and semimetals, every crystal of over 24 atoms, and those with Pr, Nd or a noble gas. Eleven electron barriers with those metals, seven of them Cr's, were then 0.77 eV off, or 0.43 without Cr on BN, which was 2.2 eV too low. Three more were stopped unfinished.", "properties": {"electron barrier": {"bar": "missed, with an error in a change of substrate of 0.63 eV, against a bar of 0.40 and 1.31 for predicting no change", "least_change_taken_as_resolved": "0.65 eV"}, "hole barrier": {"bar": "missed, with an error in a change of substrate of 0.80 eV, against a bar of 0.40 and 1.71 for predicting no change", "least_change_taken_as_resolved": "0.8 eV"}}, "failed": {"a barrier's change between two metals on one substrate": "an error of 0.44 eV, against a bar of 0.40 and 0.38 for predicting no change", "work of separation": "an error in a change of 1.04 J/m², against a bar of 0.45 and 0.54 for predicting no change"}}, "known_limit": "Against measurements of liquid metals on crystals with a gap, this method's works of separation did worse than predicting no change. They are those of ideal, clean faces, and can be many times the measured ones, above all on diamond, SiC and nitrides. Our DFT code often warns that a k-mesh, which is shifted off Γ, lacks the crystal's symmetry. For 107 bulk crystals with that warning, the HSE06 gaps were within 0.1 eV of VASP's. Its effect on the slabs is untested.", "warnings": ["Nothing tests how far the two crystals would react in time, or whether this interface could be grown. Other faces, endings or oxygen contents can give very different values."], "caution": "Some of these results are doubtful; see the notes after them.", "substrate": {"formula": "SrCl2", "space_group": "Fm-3m", "lattice_lengths_A": [6.962, 6.962, 6.962], "face": "(111)", "cells_in_the_ending": 1, "outer_planes_before_relaxing": "Cl, Sr at 1.0 Å, Cl at 2.0 Å", "on_the_relaxed_bare_face": "each element's outermost atom lies at a depth of 0.0 Å for Cl and 1.1 Å for Sr", "hse06_gap_eV": 6.65, "r2scan_rvv10_gap_without_spin_orbit_coupling_eV": 5.85, "spin_orbit_coupling_included": true, "bare_ionisation_energy_eV": 7.99, "bare_electron_affinity_eV": 1.35}, "film": {"formula": "YPt3", "space_group": "Pm-3m", "lattice_lengths_A": [4.088, 4.088, 4.088], "face": "(111)", "cells_in_the_ending": 1, "outer_planes_before_relaxing": "YPt₃, YPt₃ at 2.4 Å", "on_the_relaxed_bare_face": "each element's outermost atom lies at a depth of 0.0 Å for Y and 0.2 Å for Pt", "note": "The lattice lengths are the unstrained crystal's, and the bare levels the strained film's.", "bare_work_function_eV": 4.35}, "fit": "3 cells of YPt₃(111) on 4 of SrCl₂(111), with [11-2] along [10-1], in 84.0 Å² and 120 atoms; the film is strained by −1.7% and −1.7% in the plane and +1.5% along its normal", "values": {"electron_barrier_eV": 2.41, "hole_barrier_eV": 4.23, "work_of_separation_J_per_m2": 0.56, "shortest_distance_across_A": 2.53, "interface_dipole_eV": 0.59}, "standard_errors": {}, "definitions": {"electron_barrier_eV": "The substrate's conduction edge less the Fermi level.", "hole_barrier_eV": "The Fermi level less the substrate's valence edge.", "work_of_separation_J_per_m2": "The energy to part the interface into two relaxed slabs, with the film still strained.", "shortest_distance_across_A": "The shortest distance between an atom of the substrate and one of the film.", "interface_dipole_eV": "How far joining raises the film's levels against the substrate's, from where a common vacuum level puts them."}, "search": ["the learned potential PET-MAD, with D3's dispersion, relaxed 32 placings, and has a work of separation of 0.65 J/m² for this one", "SrCl₂ ends, before relaxing and in one cell of its face, in Cl, Sr at 1.0 Å, Cl at 2.0 Å", "YPt₃ ends, before relaxing and in one cell of its face, in YPt₃, YPt₃ at 2.4 Å"], "other_endings": [], "bonding": "shortest distance across 2.53 Å (Pt–Cl, the film's atom first); contacts within 1.17 times their covalent radii and 0.7 Å of both atoms' shortest: Pt–Cl 3.6 per nm² at 2.53–2.59 Å, Y–Cl 3.6 per nm² at 2.72–3.21 Å, Pt–Sr 3.6 per nm² at 3.14–3.15 Å", "structure": {"cell_A": [[9.846, 0.0, 0.0], [-4.923, 8.527, 0.0], [0.0, 0.0, 44.8]], "symbols": "Cl Sr Cl Cl Sr Cl Cl Sr Cl Cl Sr Cl Cl Sr Cl Cl Sr Cl Cl Sr Cl Cl Sr Cl Cl Sr Cl Cl Sr Cl Cl Sr Cl Cl Sr Cl Cl Sr Cl Cl Sr Cl Cl Sr Cl Cl Sr Cl Cl Sr Cl Cl Sr Cl Cl Sr Cl Cl Sr Cl Y Pt Pt Pt Y Pt Pt Pt Y Pt Pt Pt Y Pt Pt Pt Y Pt Pt Pt Y Pt Pt Pt Y Pt Pt Pt Y Pt Pt Pt Y Pt Pt Pt Y Pt Pt Pt Y Pt Pt Pt Y Pt Pt Pt Y Pt Pt Pt Y Pt Pt Pt Y Pt Pt Pt", "substrate_atoms": 60, "positions_from_the_learned_potential_A": [[2.46, 1.42, 7.16], [-0.0, 2.84, 8.26], [0.0, 0.0, 9.26], [-0.0, 2.84, 11.26], [0.0, 0.0, 12.25], [2.46, 1.42, 13.26], [0.0, 0.0, 15.27], [2.46, 1.42, 16.27], [0.0, 2.84, 17.28], [2.46, 1.42, 19.29], [-0.0, 2.84, 20.29], [4.75, 8.41, 21.55], [-0.0, 2.83, 23.24], [-4.83, 8.45, 24.66], [2.45, 1.44, 25.01], [0.0, 5.69, 7.16], [-2.46, 7.1, 8.26], [-2.46, 4.26, 9.26], [-2.46, 7.1, 11.26], [-2.46, 4.26, 12.25], [-0.0, 5.68, 13.26], [-2.46, 4.26, 15.27], [-0.0, 5.68, 16.27], [-2.46, 7.11, 17.28], [-0.0, 5.68, 19.29], [-2.46, 7.11, 20.29], [-2.46, 4.27, 21.0], [-2.46, 7.13, 23.25], [-2.46, 4.27, 23.78], [-0.44, 5.49, 25.44], [7.39, 1.42, 7.16], [4.92, 2.84, 8.26], [4.92, 0.0, 9.26], [4.92, 2.84, 11.26], [4.92, -0.0, 12.25], [7.38, 1.42, 13.26], [4.92, -0.0, 15.27], [7.38, 1.42, 16.27], [4.92, 2.84, 17.28], [7.38, 1.42, 19.29], [4.92, 2.84, 20.29], [0.17, 8.41, 21.54], [4.92, 2.82, 23.24], [4.89, 0.06, 24.64], [7.42, 1.99, 25.52], [4.92, 5.69, 7.16], [2.46, 7.1, 8.26], [2.46, 4.26, 9.26], [2.46, 7.1, 11.26], [2.46, 4.26, 12.25], [4.92, 5.68, 13.26], [2.46, 4.26, 15.27], [4.92, 5.68, 16.27], [2.46, 7.11, 17.28], [4.92, 5.68, 19.29], [2.46, 7.11, 20.29], [2.47, 4.48, 21.56], [2.46, 7.13, 24.7], [2.38, 4.23, 24.63], [5.31, 5.4, 25.44], [5.72, 1.42, 37.64], [3.25, 5.7, 37.35], [3.25, 2.83, 37.35], [5.73, 4.26, 37.35], [7.36, 4.26, 35.0], [4.91, 2.82, 35.02], [4.91, 5.7, 35.02], [7.34, 1.42, 35.02], [4.08, 4.26, 32.64], [1.61, 8.52, 32.64], [6.54, 2.84, 32.64], [4.08, 1.42, 32.64], [5.7, 1.41, 30.27], [3.28, 5.71, 30.23], [3.24, 2.83, 30.27], [5.74, 4.28, 30.25], [7.36, 4.25, 27.69], [4.88, 2.82, 27.95], [4.85, 5.63, 27.93], [7.44, 1.39, 27.94], [0.79, 4.26, 37.64], [3.25, 0.01, 37.35], [-1.67, 5.67, 37.35], [0.81, 7.11, 37.35], [2.44, 7.1, 35.0], [-0.01, 5.67, 35.02], [4.91, 0.01, 35.02], [2.42, 4.26, 35.02], [-0.85, 7.1, 32.64], [1.61, 2.84, 32.64], [1.61, 5.68, 32.64], [-0.85, 4.26, 32.64], [0.8, 4.26, 30.26], [3.25, 0.01, 30.27], [-1.67, 5.65, 30.25], [0.81, 7.07, 30.23], [2.44, 7.1, 27.67], [-0.05, 5.75, 27.92], [4.9, 0.02, 27.87], [2.42, 4.25, 27.87], [5.72, 7.11, 37.64], [8.17, 2.85, 37.35], [3.25, 8.52, 37.35], [0.81, 1.42, 37.35], [2.44, 1.42, 35.0], [4.91, 8.51, 35.02], [-0.02, 2.86, 35.02], [-2.51, 7.1, 35.02], [9.0, 1.42, 32.64], [6.54, 5.68, 32.64], [-3.31, 8.52, 32.64], [4.08, 7.1, 32.64], [5.71, 7.12, 30.26], [8.15, 2.85, 30.26], [3.21, 8.52, 30.23], [0.81, 1.42, 30.28], [2.44, 1.42, 27.71], [4.92, 8.51, 27.87], [0.0, 2.84, 27.95], [-2.5, 7.12, 27.94]], "relaxed_positions_A": [[2.46, 1.42, 7.16], [-0.0, 2.84, 8.26], [0.0, 0.0, 9.26], [-0.0, 2.84, 11.26], [0.0, 0.0, 12.25], [2.46, 1.42, 13.26], [0.0, 0.0, 15.27], [2.46, 1.42, 16.27], [0.0, 2.84, 17.28], [2.46, 1.42, 19.29], [0.0, 2.84, 20.29], [4.76, 8.44, 21.47], [-0.02, 2.82, 23.23], [-4.82, 8.45, 24.72], [2.46, 1.45, 25.03], [0.0, 5.69, 7.16], [-2.46, 7.1, 8.26], [-2.46, 4.26, 9.26], [-2.46, 7.1, 11.26], [-2.46, 4.26, 12.25], [0.0, 5.68, 13.26], [-2.46, 4.26, 15.27], [0.0, 5.68, 16.27], [-2.46, 7.11, 17.28], [0.0, 5.68, 19.29], [-2.46, 7.11, 20.29], [-2.46, 4.27, 20.99], [-2.48, 7.15, 23.22], [-2.48, 4.29, 23.79], [-0.43, 5.54, 25.36], [7.39, 1.42, 7.16], [4.92, 2.84, 8.26], [4.92, 0.0, 9.26], [4.92, 2.84, 11.26], [4.92, 0.0, 12.25], [7.38, 1.42, 13.26], [4.92, 0.0, 15.27], [7.38, 1.42, 16.27], [4.92, 2.84, 17.28], [7.38, 1.42, 19.29], [4.92, 2.84, 20.29], [0.16, 8.42, 21.48], [4.92, 2.81, 23.2], [4.93, 0.12, 24.72], [7.4, 1.98, 25.47], [4.92, 5.69, 7.16], [2.46, 7.1, 8.26], [2.46, 4.26, 9.26], [2.46, 7.1, 11.26], [2.46, 4.26, 12.25], [4.92, 5.68, 13.26], [2.46, 4.26, 15.27], [4.92, 5.68, 16.27], [2.46, 7.11, 17.28], [4.92, 5.68, 19.29], [2.46, 7.11, 20.29], [2.45, 4.45, 21.5], [2.46, 7.15, 24.61], [2.31, 4.26, 24.71], [5.24, 5.4, 25.37], [5.74, 1.43, 37.63], [3.27, 5.7, 37.34], [3.27, 2.84, 37.34], [5.75, 4.27, 37.34], [7.38, 4.27, 34.99], [4.93, 2.83, 35.01], [4.93, 5.7, 35.01], [7.36, 1.42, 35.01], [4.1, 4.26, 32.63], [1.64, 8.53, 32.63], [6.56, 2.84, 32.63], [4.1, 1.42, 32.63], [5.73, 1.41, 30.25], [3.29, 5.71, 30.21], [3.27, 2.83, 30.26], [5.76, 4.27, 30.23], [7.38, 4.25, 27.75], [4.89, 2.8, 27.95], [4.86, 5.63, 27.9], [7.44, 1.37, 27.92], [0.82, 4.27, 37.63], [3.27, 0.02, 37.34], [-1.65, 5.68, 37.34], [0.83, 7.11, 37.34], [2.46, 7.11, 34.99], [0.01, 5.67, 35.01], [4.93, 0.02, 35.01], [2.44, 4.27, 35.01], [-0.83, 7.11, 32.63], [1.64, 2.84, 32.63], [1.64, 5.68, 32.63], [-0.82, 4.26, 32.63], [0.83, 4.26, 30.24], [3.27, 0.0, 30.26], [-1.65, 5.66, 30.24], [0.83, 7.08, 30.22], [2.45, 7.09, 27.69], [-0.02, 5.73, 27.91], [4.91, -0.0, 27.87], [2.44, 4.25, 27.86], [5.74, 7.11, 37.63], [8.2, 2.86, 37.34], [3.27, 8.52, 37.34], [0.83, 1.42, 37.34], [2.46, 1.42, 34.99], [4.93, 8.51, 35.01], [0.01, 2.86, 35.01], [-2.48, 7.11, 35.01], [9.02, 1.42, 32.63], [6.56, 5.68, 32.63], [-3.29, 8.53, 32.63], [4.1, 7.11, 32.63], [5.73, 7.11, 30.24], [8.18, 2.86, 30.24], [3.24, 8.52, 30.21], [0.82, 1.41, 30.26], [2.45, 1.41, 27.75], [4.93, 8.5, 27.86], [0.02, 2.83, 27.93], [-2.49, 7.11, 27.93]], "largest_force_eV_per_A": 0.053}, "notes_on_the_results": {"warnings": ["The joined cell has rearranged, moving an atom of Cl in SrCl₂ by 1.3 Å, and another search could end elsewhere."]}, "run_times": ["structure search with the learned potential PET-MAD and D3 (120 atoms): 157 s on 16 vCPUs (AMD EPYC).", "r²SCAN+rVV10 potentials and edges of a bulk crystal in our DFT code (3 atoms): 4 s on 16 vCPUs (AMD EPYC).", "HSE06 band edges of a bulk crystal in our DFT code (3 atoms): 5 s on 16 vCPUs (AMD EPYC).", "r²SCAN+rVV10 relaxation of a slab in our DFT code, 3 runs (60 to 120 atoms): 17 to 341 s each on 16 vCPUs (AMD EPYC).", "r²SCAN+rVV10 single point of a slab in our DFT code, 3 runs (60 to 120 atoms): 37 to 416 s each on 16 vCPUs (AMD EPYC)."]}